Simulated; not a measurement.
{"reaction": "SiCl4 + H2O2 → SiCl3OOH + HCl", "what": "Protolysis in the gas: the OOH of H2O2 takes the place of Cl on Si, and that leaves with its H.", "about": "One reaction of two uncharged molecules in the gas. The first is a precursor for atomic layer or chemical vapour deposition, a fragment of one or the product of its earlier exchanges, and the other a co-reactant, etchant, by-product or radical that it may meet. Such reactions run where doses overlap, and are only analogues of those on a surface. The reaction was listed by rule, so the same pair may react faster in another way, and its molecules may never have been made. Each is taken as a monomer, though some, such as BH3 and many of Al's, dimerise. Formulas show which atoms are joined, and no multiple bonds.", "method": {"program": "PySCF 2.15.1, in Gaussian basis sets with density fitting. Elements beyond Kr have scalar-relativistic core potentials, and lighter ones no relativity.", "search": "The learned potential OrbMol-v2 searched each molecule's shapes, conformers and spins. It sought the path from random guesses with the bonds half made, and by drawing the free molecules together, and followed each saddle down on both sides. Isomers of one complex are taken to interconvert freely.", "structures": "The lowest few forms of each molecule and the lowest path's saddles were relaxed in ωB97X-D3(BJ), in def2-TZVP with def2-SVP on C and H. So were that path's intermediates, and the reactants' complex and the deepest one where the potential binds them by over 34 kJ/mol, in one whole spin. That functional also gave the harmonic vibrations (by finite differences), the dipoles, the Mayer bond orders and the Hirshfeld charges, whose free atoms are spherical, spin-restricted Hartree–Fock ones.", "energies": "Single points on those structures in def2-TZVPD, with no counterpoise correction. ωB97M-V is the main method, and each molecule has the spin that is lowest in it. Open shells are unrestricted, and so is a singlet saddle, pair's complex or molecule with a partly filled d shell, where ωB97X-D3(BJ) finds that lower. Those states were tested for stability only in that functional, from which the others start. The d⁰ molecules of Cr, Ru and Os were tested too, unless a doubt says otherwise, but are taken as open shells only where all four functionals prefer that by 8 kJ/mol or more, since exact exchange favours it. Other singlet molecules are restricted and untested. r²SCAN has no exact exchange, and usually puts barriers too low. Spin–orbit coupling is left out, but for the levels of free O, OH and halogen atoms, which are from separate first-order PBE0 runs in our DFT code.", "CCSD(T)": "On restricted Hartree–Fock orbitals with a frozen core, in def2-TZVPP, plus MP2's change on going to def2-QZVPP. It isn't extrapolated to a complete basis. Transition metals' outer s and p shells, and the d shells of Ga to Br and In to I, are correlated in these valence bases with no counterpoise correction, which overbinds their saddles and complexes (by up to 26 kJ/mol, or 39%, in a few tests in MP2).", "thermal_terms": "Ideal gases at 1 bar, of rigid rotors with unscaled harmonic vibrations, each in one conformer. The entropy of modes under about 100 cm⁻¹ is damped by Grimme's formula. All the methods share these terms.", "rates": "Transition-state theory from the free reactants over each saddle, with Eckart's tunnelling. That is in series with their meeting, as hard spheres 5 Å across, and with the products' parting, by detailed balance with such a meeting (or for a single product, with its falling apart at kT/h). They're forward rates, in the limit of high pressure, with any complex in a steady state. An error of 10 kJ/mol changes one eightfold at 300 °C. The shared entropies' error can be tenfold too, and isn't in the spread."}, "known_errors": ["Against measurements on small molecules, ωB97M-V missed three of our five marks. Its reaction enthalpies are off by 7 kJ/mol on average (8%) in 27 cases with no transition metal, which passed, and by 20 (24%) in 14 with one, which missed. Its 16 rates of abstraction are off threefold on average, which passed. Its 12 other rates are off twentyfold, and their changes between like cases by 106%, which missed. The worst are its only two of transition metals: Ti(NMe2)4 with NH3 is ten million times too slow, for no known reason, and Fe(CO)4 with H2, which changes spin, 20,000 times too fast. Its 20 activation energies are off by 7 kJ/mol (42%), which missed. In that order CCSD(T), which lacks that Ti case, is off by 6%, 16%, elevenfold, eightfold and 21%. Four more cases have no calculated rate. Nearly all the rates are of silanes and germanes, and none is of Mo, W, Ru, Rh or Ir, nor of an exchange between centres, a silylation, an addition to an oxo or a transfer of O.", "In 47 random cases with a rate, most of them small, a separate search from other random starts gave one over ten times higher in 1 (2%), by 300,000 times, and over ten times lower in 2.", "DFT refines only the potential's lowest saddle for a stage, unless that fails. "], "molecules": {"SiCl4": {"spin": "singlet", "reacting_bonds": ["Si–Cl 2.02 Å, order 1.25"], "charges_e": ["Si +0.34"], "dipole_D": 0.01, "symmetry_number": 12}, "H2O2": {"spin": "singlet", "reacting_bonds": ["H–O 0.97 Å, order 0.98"], "dipole_D": 1.85, "symmetry_number": 2}, "SiCl3OOH": {"spin": "singlet", "reacting_bonds": ["Si–O 1.66 Å, order 1.14; summed over that group's 2 donor atoms, 1.26"], "charges_e": ["Si +0.39"], "dipole_D": 1.54, "symmetry_number": 1}, "HCl": {"spin": "singlet", "reacting_bonds": ["H–Cl 1.28 Å, order 0.99"], "dipole_D": 1.26, "symmetry_number": 1}}, "reaction_enthalpy_at_298_K_kJ_mol": {"ωB97M-V": -6.5, "PW6B95-D3(BJ)": -3.0, "PBE0-D3(BJ)": 1.1, "r²SCAN-D4": -8.7, "CCSD(T)": -9.4, "range": "10.5 kJ/mol, of values near zero", "signs": "too near zero to tell"}, "of_which_zero_point_kJ_mol": -9.1, "reaction_entropy_at_298_K_J_mol_K": 4.0, "ωB97M-V_reaction_free_energy_at_1_bar_kJ_mol": {"100 °C": -7.9, "200 °C": -8.4, "300 °C": -8.9, "400 °C": -9.6}, "paths": [{"whole_spin": "singlet", "tries": 216, "path": "The lowest found. A lower one may exist.", "stages": [{"saddle_between": "the reactants' complex and the products' complex, by descents in DFT", "imaginary_mode_cm-1": "556i", "enthalpy_over_the_free_reactants_at_298_K_kJ_mol": {"ωB97M-V": 97.7, "PW6B95-D3(BJ)": 98.0, "PBE0-D3(BJ)": 91.4, "r²SCAN-D4": 82.0, "CCSD(T)": 105.9, "range": "23.9 kJ/mol, 25% of their mean size", "signs": "agree"}, "of_which_zero_point_kJ_mol": -6.0, "entropy_at_298_K_J_mol_K": -152.5, "parting": ["Si–Cl 2.54 Å, order 0.56", "H–O 1.14 Å, order 0.52"], "forming": ["Si–O 1.79 Å, order 0.82; summed over that group's 2 donor atoms, 0.89", "H–Cl 1.62 Å, order 0.44"], "charge_on_the_first_reactants_atoms_e": -0.14, "structure_Å": "Cl 0.00 0.00 0.00; Si -0.25 0.69 1.88; Cl 1.31 1.45 2.88; Cl -1.36 2.42 1.49; Cl 0.40 -1.62 2.72; O -1.58 -0.02 2.85; H -0.97 -0.91 3.21; O -2.11 0.80 3.89; H -2.47 1.54 3.36"}]}], "rates": {"°C": [100, 200, 300, 400], "log10_rate_constant_cm3_per_molecule_and_s": {"ωB97M-V": [-28.0, -25.0, -23.0, -21.6], "PW6B95-D3(BJ)": [-28.1, -25.0, -23.0, -21.6], "PBE0-D3(BJ)": [-27.1, -24.3, -22.4, -21.1], "r²SCAN-D4": [-25.8, -23.3, -21.6, -20.3], "CCSD(T)": [-29.2, -25.9, -23.7, -22.2], "range": [3.4, 2.6, 2.1, 1.9]}, "ωB97M-V_log10_chance_per_collision": [-18.6, -15.7, -13.7, -12.3], "ωB97M-V_limited_at_300_°C_by": "a saddle", "ωB97M-V_tunnelling_factor_at_the_highest_saddle": [1.2, 1.1, 1.1, 1.1]}, "run_times": ["search over shapes, conformers and spins, with the learned potential OrbMol-v2, 4 runs (2 to 7 atoms): 10 to 20 s each on 4 vCPUs (AMD EPYC, Intel Xeon).", "ωB97X-D3(BJ) relaxations and vibrations, and single points in four functionals, in PySCF, 2 runs (5 to 7 atoms): 105 to 274 s each on 8 vCPUs (AMD EPYC, Intel Xeon).", "ωB97X-D3(BJ) relaxations and vibrations, and single points in four functionals, in PySCF, 2 runs (2 to 4 atoms): 8 to 23 s each on 4 vCPUs (AMD EPYC).", "search for a reaction's path, with the learned potential OrbMol-v2, 2 runs (9 atoms): 164 to 356 s each on 16 vCPUs (AMD EPYC, Intel Xeon).", "ωB97X-D3(BJ) saddle search and vibrations, and single points in four functionals, in PySCF (9 atoms): 1,171 s on 8 vCPUs (Intel Xeon).", "CCSD(T) in a triple-zeta basis, and MP2 in that and a quadruple-zeta one, in PySCF (9 atoms): 705 s on 16 vCPUs (AMD EPYC).", "CCSD(T) in a triple-zeta basis, and MP2 in that and a quadruple-zeta one, in PySCF, 2 runs (5 to 7 atoms): 164 to 511 s each on 8 vCPUs (AMD EPYC, Intel Xeon).", "CCSD(T) in a triple-zeta basis, and MP2 in that and a quadruple-zeta one, in PySCF, 2 runs (2 to 4 atoms): 4 to 10 s each on 4 vCPUs (AMD EPYC)."]}